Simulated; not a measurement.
{"title": "Ordered monolayers of R–PO(OH)₂ (R = 11-aminoundecyl) on bare α-Al₂O₃(0001)", "method": "Plane-wave PAW DFT in VASP 6.6.1, at 0 K with no vibrations. rev-vdW-DF2 relaxed the structures, and r²SCAN+rVV10, optB88-vdW and BEEF-vdW are single points on those. The three vdW-DFs use VASP's recommended PAW datasets at 500 eV, and r²SCAN+rVV10 harder ones at 600 eV. The single points have real-space projectors, a dipole correction and on a metal a finer mesh of k-points than the relaxations. Smearing is Gaussian, of 0.15 eV on a metal and otherwise 0.03, and energies are extrapolated to none. At each density, rigid molecules with extended chains were packed from random starts, the learned potential PET-MAD-S with D3 relaxed and varied the best of those, and DFT relaxed the lowest few. The free molecule is the lowest of up to four conformers, with its chain extended. A second search on the potential began from the lowest arrangements of the heads and their protons that it had found with ethyl tails.", "known_errors": "This kind of calculation missed our marks against measured monolayers, each of which was compared at its measured density, or else at the one with the lowest energy per molecule. For 33 layers the change of work function was off by 0.5 to 0.6 eV (69 to 87%, by the functional), mostly too negative, which is about as poor as guessing one value. Only 8 of those were measured from a clean face, and there rev-vdW-DF2 was off by 0.4 eV (56%). The tilts of 22 were off by 23° (109%), mostly too large. The thicknesses of 13 were off by 18%, and the densities of 18 by 19%, both mostly too small. The energies are unchecked. A second, harder search of 55 random layers found a packing over 0.1 eV lower for 3 of them, by up to 0.3 eV (16%). It moved their changes of work function, which depend strongly on the packing, by about 0.14 eV (12%) on average, and by up to 1.6 eV. Finer k-points moved 16 layers' energies by at most 0.02 eV (0.3% on average). The layer is a perfect crystal with at most three molecules in its cell, on a flat face. So small a cell can space the heads unevenly, which overstates a layer's crowding. A real layer has disordered chains, domains and pinholes, and may rebuild the face, as thiolates do on Cu, Ag and Au by binding adatoms. The search started from the stated form of the head, with acidic protons free to move, so another form may be lower. No barrier to forming the layer, or to its falling apart, was calculated. The energies leave out the entropy that a gas loses on binding, and any solvent, so they don't by themselves say which density forms. ", "face": {"name": "bare α-Al₂O₃(0001)", "made": "The slab was cut from the bulk crystal, with 4 Al–O₃–Al layers, of which the lowest is held. Its back is bare and relaxed. It keeps the lattice constants of r²SCAN+rVV10, and was relaxed again in each layer's own cell."}, "molecule": {"formula": "C₁₁H₂₆NO₃P", "smiles": "OP(=O)(O)CCCCCCCCCCCN", "R": "11-aminoundecyl"}, "equation": "R–PO(OH)₂ → RPO₃H* + H*", "notation": "* marks what is on the face, and a negative energy is downhill from the clean face and the gas. The H* is on one of the face's anions. A tilt is from the face's normal, and the thickness runs from the clean face's highest atom to each molecule's highest, both other than H, and is averaged over the cell's molecules. The change of work function is that of the vacuum level over the face, against that under the slab. It leaves out band bending.", "layers": [{"molecules_per_nm²": 5.11, "area_per_molecule_Å²": 19.6, "molecules_in_the_cell": 1, "k_points": "4×4", "energy_of_the_equation_per_molecule_eV": {"rev-vdW-DF2": -4.3, "r²SCAN+rVV10": -4.67, "optB88-vdW": -4.9, "BEEF-vdW": -3.4}, "energy_per_area_in_rev-vdW-DF2_eV_per_nm²": -22.0, "change_of_work_function_eV": {"rev-vdW-DF2": -0.34, "r²SCAN+rVV10": -0.21, "optB88-vdW": -0.32, "BEEF-vdW": -0.18}, "tilt_of_each_tail_degrees": [32], "thickness_Å": 15.9, "gauche_bonds_within_the_cell's_tails": 0, "each_molecule's_bonds_to_the_face_Å": ["O–Al 1.81, O–Al 1.83, O–Al 1.87"], "packings_relaxed_with_the_potential": 240, "DFT's_other_packings_above_it_eV_per_molecule": [0.03, 0.06], "notes_on_the_results": {"doubts": ["Protons moved as it relaxed. In each cell the molecules have given 2 to the face, where by the equation they give 1. The values are of the relaxed structure.", "One of the face's Al has moved by 1.9 Å under the layer, and the values include that change of the face."]}}, {"molecules_per_nm²": 3.41, "area_per_molecule_Å²": 29.3, "molecules_in_the_cell": 2, "k_points": "2×4", "energy_of_the_equation_per_molecule_eV": {"rev-vdW-DF2": -4.44, "r²SCAN+rVV10": -4.65, "optB88-vdW": -5.0, "BEEF-vdW": -4.06}, "energy_per_area_in_rev-vdW-DF2_eV_per_nm²": -15.1, "change_of_work_function_eV": {"rev-vdW-DF2": -0.52, "r²SCAN+rVV10": -0.43, "optB88-vdW": -0.51, "BEEF-vdW": -0.4}, "tilt_of_each_tail_degrees": [53, 54], "thickness_Å": 12.7, "gauche_bonds_within_the_cell's_tails": 0, "each_molecule's_bonds_to_the_face_Å": ["O–Al 1.74", "O–Al 1.78, O–Al 1.82, O–Al 1.83"], "packings_relaxed_with_the_potential": 480, "DFT's_other_packings_above_it_eV_per_molecule": [0.01, 0.02, 0.04, 0.15, 0.31], "notes_on_the_results": {"doubts": ["Protons moved as it relaxed. In each cell the molecules have given 3 to the face, where by the equation they give 2. The values are of the relaxed structure.", "One of the face's Al has moved by 1.9 Å under the layer, and the values include that change of the face."]}}, {"molecules_per_nm²": 2.56, "area_per_molecule_Å²": 39.1, "molecules_in_the_cell": 1, "k_points": "2×4", "energy_of_the_equation_per_molecule_eV": {"rev-vdW-DF2": -5.15, "r²SCAN+rVV10": -5.45, "optB88-vdW": -5.67, "BEEF-vdW": -4.71}, "energy_per_area_in_rev-vdW-DF2_eV_per_nm²": -13.2, "change_of_work_function_eV": {"rev-vdW-DF2": -0.13, "r²SCAN+rVV10": -0.05, "optB88-vdW": -0.12, "BEEF-vdW": -0.05}, "tilt_of_each_tail_degrees": [64], "thickness_Å": 10.4, "gauche_bonds_within_the_cell's_tails": 0, "each_molecule's_bonds_to_the_face_Å": ["O–Al 1.79, O–Al 1.80, O–Al 1.86"], "packings_relaxed_with_the_potential": 240, "notes_on_the_results": {"doubts": ["Protons moved as it relaxed. In each cell the molecules have given 2 to the face, where by the equation they give 1. The values are of the relaxed structure.", "One of the face's Al has moved by 2.0 Å under the layer, and the values include that change of the face."]}}], "between_the_densities": {"molecules_per_nm²_with_the_lowest_energy_per_molecule": {"rev-vdW-DF2": 2.56, "r²SCAN+rVV10": 2.56, "optB88-vdW": 2.56, "BEEF-vdW": 2.56}, "one_density_is_within_0.05_eV_of_the_lowest_in_every_method": true, "energy_of_each_added_molecule_eV": {"from 2.56 to 3.41 per nm²": {"rev-vdW-DF2": -2.3, "r²SCAN+rVV10": -2.3, "optB88-vdW": -3.0, "BEEF-vdW": -2.1}, "from 3.41 to 5.11 per nm²": {"rev-vdW-DF2": -4.0, "r²SCAN+rVV10": -4.7, "optB88-vdW": -4.7, "BEEF-vdW": -2.1}}, "note": "An added molecule's energy is a small difference between two layers, which magnifies their errors several times."}, "structure_of_one_layer": {"molecules_per_nm²": 5.11, "cell_Å": [[4.491, -1.556, 0.0], [-0.898, 4.668, 0.0], [0.0, 0.0, 42.0]], "atoms_Å": ["Al 0.00 0.00 1.00 held", "O 2.92 -0.97 1.14 held", "O 3.87 1.45 1.14 held", "O 1.30 1.07 1.14 held", "Al 0.90 2.59 2.00 held", "Al 2.70 0.52 2.30", "O 0.62 4.04 3.30", "O -0.22 1.62 3.29", "O 2.30 2.11 3.31", "Al 0.01 0.00 4.18", "Al 0.90 2.58 4.64", "O -0.62 3.21 5.50", "O 1.08 0.94 5.49", "O 2.20 3.60 5.51", "Al 2.68 0.54 6.39", "Al -0.07 -0.08 6.79", "O 2.43 1.91 7.62", "O 1.56 -0.35 7.69", "O 4.20 -0.11 7.79", "Al 1.52 1.19 9.03", "O 4.06 3.21 10.13", "P 4.22 1.73 10.49", "O 3.01 0.87 10.06", "O 5.51 1.18 9.84", "C 4.37 1.52 12.27", "C 5.56 2.22 12.91", "C 5.78 1.73 14.35", "C 6.95 2.38 15.07", "C 7.15 1.83 16.48", "C 8.32 2.45 17.24", "C 8.51 1.87 18.64", "C 9.67 2.50 19.41", "C 9.85 1.92 20.81", "C 10.98 2.59 21.59", "C 11.17 2.03 22.99", "N 12.17 2.81 23.73", "H 3.65 -0.16 8.61", "H 3.42 1.83 12.73", "H 4.45 0.42 12.40", "H 5.40 3.31 12.89", "H 6.46 2.03 12.30", "H 5.93 0.64 14.33", "H 4.85 1.90 14.93", "H 7.88 2.23 14.49", "H 6.80 3.48 15.12", "H 7.29 0.73 16.43", "H 6.22 1.97 17.07", "H 8.16 3.55 17.31", "H 9.24 2.32 16.65", "H 7.57 2.00 19.22", "H 8.67 0.78 18.56", "H 9.50 3.59 19.48", "H 10.60 2.38 18.83", "H 8.91 2.01 21.38", "H 10.05 0.84 20.73", "H 10.77 3.68 21.68", "H 11.92 2.50 21.03", "H 11.42 0.94 22.92", "H 10.21 2.08 23.55", "H 13.08 2.74 23.26", "H 12.30 2.42 24.67", "H 1.75 -1.27 7.98"]}, "run_times": ["rev-vdW-DF2 relaxation of a molecule in VASP, with the learned potential PET-MAD-S choosing the steps, 4 runs (42 atoms): 250 to 518 s each on 32 vCPUs (AMD EPYC, Intel Xeon).", "single points of a molecule in VASP, in rev-vdW-DF2, optB88-vdW, BEEF-vdW (42 atoms): 497 s on 32 vCPUs (AMD EPYC).", "single points of a molecule in VASP, in r²SCAN+rVV10 (42 atoms): 528 s on 32 vCPUs (Intel Xeon).", "search over packings with the learned potential PET-MAD-S and D3, 54 runs (33 to 82 atoms): 109 to 713 s each on 16 vCPUs (AMD EPYC, Intel Xeon).", "rev-vdW-DF2 relaxation in VASP, with the learned potential PET-MAD-S choosing the steps, 13 runs (60 to 144 atoms): 496 to 3,688 s each on 32 vCPUs (AMD EPYC, Intel Xeon).", "rev-vdW-DF2 relaxation in VASP, with the learned potential PET-MAD-S choosing the steps, 4 runs (20 to 40 atoms): 443 to 1,977 s each on 16 vCPUs (AMD EPYC).", "single points in VASP, in rev-vdW-DF2, optB88-vdW, BEEF-vdW, 4 runs (60 to 144 atoms): 563 to 1,305 s each on 32 vCPUs (AMD EPYC).", "single points in VASP, in r²SCAN+rVV10, 6 runs (20 to 144 atoms): 375 to 1,308 s each on 32 vCPUs (AMD EPYC).", "single points in VASP, in rev-vdW-DF2, with spin, 3 runs (62 to 144 atoms): 362 to 917 s each on 32 vCPUs (AMD EPYC).", "single points in VASP, in rev-vdW-DF2, optB88-vdW, BEEF-vdW, 2 runs (20 to 40 atoms): 427 to 728 s each on 16 vCPUs (AMD EPYC).", "search over packings with the learned potential PET-MAD-S and D3, 27 runs (86 to 144 atoms): 669 to 2,048 s each on 32 vCPUs (AMD EPYC, Intel Xeon)."]}